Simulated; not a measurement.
{"formula": "ZrTa4S8", "space_group": "P6_3/mmc", "property": "orbital make-up of the electronic states", "method": {"name": "r²SCAN, with Löwdin's projections of the states", "program": "our DFT code", "known_error": "In our tests on 61 crystals, our DFT code and VASP agreed within 0.05 eV on a centre and 1 point on a share nine times in ten, but another choice of orbitals often changes a share by 10 to 60% of itself, and typically moves a centre by 0.1 eV, or by 0.3 for an early metal's d and 0.7 for a metal's p."}, "notes": ["Our DFT code projects the states on free atoms' orbitals, made orthogonal by Löwdin's method, and our own script averages over energy, so counts and shares are approximate.", "A shell's centre is the mean energy of the middle 80% of its filled states, over all its element's atoms, and its marks are the means around their 10% and 90% points. Its count includes its share of the bonds, so a formally empty shell has one too.", "Energies are from the Fermi level, and states are counted down to −17 eV. A shell may have gaps between its marks, so its centre is a mean and needn't be a level. Weight in a distant band can pull a mark far out, and the centre too.", "Densities of states are of both spins, and are converged to about 5%, except beside narrow peaks and in dips. Those at the Fermi level are averaged over about 0.1 eV, so beside a steep edge they take in its tail.", "The rest of the states lies in shells that aren't named, such as most elements' outer s, or in no orbital, as between the atoms. Most metals' empty p shells aren't projected on, so their neighbours' counts and shares take in part of that weight.", "These states are calculated without spin–orbit coupling, which would split Ta 5d."], "caution": "The crystal's structure or ground state is in some doubt; see the notes after the results.", "structure": {"cell": {"a": 6.655, "c": 12.955}, "sites": [["Zr", "2a", 0, 0, 0], ["Ta", "2b", 0, 0, 0.25], ["Ta", "6h", 0.4943, 0.9886, 0.25], ["S", "4f", "1/3", "2/3", 0.1264], ["S", "12k", 0.1686, 0.3372, 0.6288]], "relaxed_in": "r²SCAN", "starting_structure": "a guess, made by putting other elements into another crystal's structure, and relaxing or resizing it with learned potentials"}, "values": {"filled_shells": {"Zr 4d": {"electrons_per_atom": 2.6, "centre_eV": null, "lower_mark_eV": null, "upper_mark_eV": -1.2}, "Ta 5d": {"electrons_per_atom": 4.0, "centre_eV": null, "lower_mark_eV": null, "upper_mark_eV": -0.9}, "S 3p": {"electrons_per_atom": 4.5, "centre_eV": -4.72, "lower_mark_eV": -6.8, "upper_mark_eV": -2.9}}, "states_at_the_fermi_level_per_eV_per_atom": null, "mean_states_per_eV_per_atom_in_ranges_from_the_fermi_level": {"−1.5 to 0 eV": 0.32, "−0.3 to 0 eV": 0.024, "0 to 0.3 eV": 0.82, "0 to 1.5 eV": 0.36}, "shares_at_the_fermi_level_percent": {"Zr 4d": 64, "Ta 5d": 21, "S 3p": 7, "the rest": 8}, "states_at_the_fermi_level_per_eV_per_atom_of_its_element": null}, "ground_state": {"method": "r²SCAN", "program": "our DFT code", "energy_above_hull_meV_per_atom": 0, "magnetic_order": "none"}, "notes_on_the_results": {"notes": ["Part of Zr 4d lies far down, among the s bands, which pull its lower mark down to −11.5 eV, and can pull its centre too, which comes out at −4.94 eV, so neither is given as a value.", "Part of Ta 5d lies far down, among the s bands, which pull its lower mark down to −10.1 eV, and can pull its centre too, which comes out at −3.77 eV, so neither is given as a value.", "No value is given for the states at the Fermi level, since the states vary too steeply with energy there for an average to describe them.", "Within 1.5 eV of the Fermi level the density of states, per eV and atom and averaged over about 0.1 eV, is highest (0.90) at +0.15 eV. It stays above half of that from +0.03 to +0.33 eV. Within 1.5 eV of the Fermi level it is lowest (0.029) at −0.20 eV.", "The remaining notes are on the crystal's structure and ground state.", "The ground state's bands, in r²SCAN, touch or overlap only slightly, and that functional can close a real gap."]}, "run_times": {"this_property": ["Our DFT code, r²SCAN single point with density of states (26 atoms, 108 k-points, 720-point k-mesh for the density of states): 22 s on 16 vCPUs (AMD EPYC)."]}}